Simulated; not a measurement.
{"series": "Local modes of C_S–C_S(-2) across hosts", "what_changes": "the host", "about": "These values are gathered from the members' own records, and the series may have further members that aren't given here. A pair of members is compared in the methods that have both. The methods disagree on it if two put it in opposite orders, each by more than any stated margin, and it's otherwise too close to tell if one is within that margin. Signs are counted likewise. A percentage is null where the mean size is within the margin. Agreement between methods doesn't show that they're right.", "quantities": [{"quantity": "the harmonic wavenumber of the highest local vibrational mode of the defect's light atoms and their neighbours, in cm⁻¹", "methods_and_checks": ["Plane-wave PAW DFT in VASP, by finite displacements, in cells of 64 to 224 sites. Each method relaxes the defect itself, on one fixed lattice. A mode counts as local only outside the host's phonon bands, so a defect with none may still vibrate faster than one whose mode lies in a gap between them. Another method's value is for the mode that is highest in r²SCAN, though it may not be that method's own highest. It's r²SCAN's value times their ratio, which may be from a smaller cell or fewer k-points. A small v is a vacancy. For modes of heavier atoms, r²SCAN passed a check against 45 measured lines in semiconductors, with none in an oxide. It found no mode for one. Its harmonic values of the rest were 2.0% off on average and 9% at worst, and its changes between defects in one host were 8% off, with the right sign in 269 of the 270 that were over 3%. HSE06 was about 2% off, and PBEsol and RPBE 3 to 4% too low."], "members": [{"member": "bulk 2H-MoS₂", "note": "In r²SCAN it lies 50% above the host's phonon bands. The light atom with the largest share is C (47%), which is nearest to C at 1.65 Å and Mo at 2.02 Å.", "r²SCAN": 716.0, "HSE06": 766.0, "PBEsol": 727.0, "RPBE": 686.0}, {"member": "bulk 2H-WS₂", "note": "In r²SCAN it lies 62% above the host's phonon bands. The light atom with the largest share is C (52%), which is nearest to C at 1.72 Å and W at 2.03 Å.", "r²SCAN": 730.0, "HSE06": 736.0, "PBEsol": 710.0, "RPBE": 710.0}], "agreement": {"margin": 10.0, "all methods": {"on_each_member's_sign": {"agree": 2, "disagree": 0}, "on_each_pair's_order": {"agree": 0, "disagree": 1}}, "HSE06 against r²SCAN": {"on_each_member's_sign": {"agree": 2, "disagree": 0}, "on_each_pair's_order": {"agree": 0, "disagree": 1}, "mean_difference": 28.0, "mean_absolute_difference_as_percent_of_the_mean_size": 3.9, "mean_absolute_difference_in_changes_between_members_as_percent_of_their_mean_size": 314.3}, "PBEsol against r²SCAN": {"on_each_member's_sign": {"agree": 2, "disagree": 0}, "on_each_pair's_order": {"agree": 0, "disagree": 1}, "mean_difference": -4.5, "mean_absolute_difference_as_percent_of_the_mean_size": 2.1, "mean_absolute_difference_in_changes_between_members_as_percent_of_their_mean_size": 221.4}, "RPBE against r²SCAN": {"on_each_member's_sign": {"agree": 2, "disagree": 0}, "on_each_pair's_order": {"agree": 1, "disagree": 0}, "mean_difference": -25.0, "mean_absolute_difference_as_percent_of_the_mean_size": 3.5, "mean_absolute_difference_in_changes_between_members_as_percent_of_their_mean_size": 71.4}}}]}